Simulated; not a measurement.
{"series": "Clusters of 3 atoms on Mo(110), with half a layer of O in threefold hollows (2×1)", "what_changes": "the metal", "about": "These values are gathered from the members' own records, and the series may have further members that aren't given here. A pair of members is compared in the methods that have both. The methods disagree on it if two put it in opposite orders, each by more than any stated margin, and it's otherwise too close to tell if one is within that margin. Signs are counted likewise. A percentage is null where the mean size is within the margin. Agreement between methods doesn't show that they're right.", "quantities": [{"quantity": "heaped less flat, for the whole cluster (positive if flat is lower), in eV", "methods_and_checks": ["Slab DFT in our DFT code, on the lowest flat and heaped clusters that a search with learned potentials and DFT found. Each semilocal method relaxed those, and any hybrid's or VASP's values are single points. A positive binding is a gain. One that breaks or much stretches a bond of the slab counts as reacted, and is used only where no other was found, or where most clusters react. A cluster is heaped if an atom sits on top of others, or stands over 1.2 Å above one and clearly further from the slab, so an upright one counts. Any other is called flat, and can be tilted, puckered or even three-dimensional. Either may be a saddle. This method missed our own marks against measurements. In r²SCAN+rVV10, dimers' binding on metals had a median error of 47% (0.09 eV; always guessing the measured median gives 34%), too strong in 6 of 14, with the right sign in 10 of 11 changes over 0.1 eV. Lone atoms' binding, nearly all on metals, had a median error of 26% (0.53 eV; always guessing the measured median gives 15%), too strong in 21 of 26, with the right sign in 48 of 62 changes over 0.1 eV. Whether the flat cluster of six is the lower gave the observed wetting in 50 of 59 pairs, and wrongly said 'wets' in 9 and 'does not wet' in 0, while guessing that metals alone are wetted gets 50. No nitride, silica or passivated face was among these. The search can miss a form's lowest cluster, and the slab, its mesh or a sheet's cell can be too small. A search of twice the effort from another seed, on 25 random pairs whose surface mostly stays intact, ended over 0.1 eV lower for 8 of 129 structures and as much higher for 1 (by at most 1.2 eV, or 11% of that one's binding against free atoms). It found 6 forms that the first hadn't, and missed 3. With a denser mesh (and a metal one layer thicker) or a wider sheet, the binding per atom of 12 clusters of four against free atoms moved by at most 0.09 eV (2%). Heaped less flat moved by at most 0.11 eV (10% of its mean size), but for one case whose new search missed the lowest heap, by 2.0 eV."], "members": [{"member": "Ag", "note": "Its own record lists doubts.", "r²SCAN+rVV10": 0.69, "RPBE": 0.25, "PBEsol": 0.66}, {"member": "Au", "r²SCAN+rVV10": 0.8, "RPBE": 0.33, "PBEsol": 0.74}, {"member": "Bi", "r²SCAN+rVV10": 2.02, "RPBE": 1.29}, {"member": "Cu", "note": "Its own record lists doubts.", "r²SCAN+rVV10": 1.23, "RPBE": 0.92, "PBEsol": 1.37}, {"member": "Sn", "note": "Its own record lists doubts.", "r²SCAN+rVV10": 0.84, "RPBE": 0.52, "PBEsol": 0.8}], "agreement": {"margin": 0.05, "all methods": {"on_each_member's_sign": {"agree": 5, "disagree": 0}, "on_each_pair's_order": {"agree": 9, "disagree": 0, "too_close_to_tell": 1}}, "RPBE against r²SCAN+rVV10": {"on_each_member's_sign": {"agree": 5, "disagree": 0}, "on_each_pair's_order": {"agree": 9, "disagree": 0, "too_close_to_tell": 1}, "mean_difference": -0.454, "mean_absolute_difference_as_percent_of_the_mean_size": 40.7, "mean_absolute_difference_in_changes_between_members_as_percent_of_their_mean_size": 32.0}, "PBEsol against r²SCAN+rVV10": {"on_each_member's_sign": {"agree": 4, "disagree": 0}, "on_each_pair's_order": {"agree": 5, "disagree": 0, "too_close_to_tell": 1}, "mean_difference": 0.0025, "mean_absolute_difference_as_percent_of_the_mean_size": 7.6, "mean_absolute_difference_in_changes_between_members_as_percent_of_their_mean_size": 36.7}}}, {"quantity": "binding per atom, against lone adatoms, in eV", "methods_and_checks": ["Slab DFT in our DFT code, on the lowest flat and heaped clusters that a search with learned potentials and DFT found. Each semilocal method relaxed those, and any hybrid's or VASP's values are single points. A positive binding is a gain. One that breaks or much stretches a bond of the slab counts as reacted, and is used only where no other was found, or where most clusters react. A cluster is heaped if an atom sits on top of others, or stands over 1.2 Å above one and clearly further from the slab, so an upright one counts. Any other is called flat, and can be tilted, puckered or even three-dimensional. Either may be a saddle. This method missed our own marks against measurements. In r²SCAN+rVV10, dimers' binding on metals had a median error of 47% (0.09 eV; always guessing the measured median gives 34%), too strong in 6 of 14, with the right sign in 10 of 11 changes over 0.1 eV. Lone atoms' binding, nearly all on metals, had a median error of 26% (0.53 eV; always guessing the measured median gives 15%), too strong in 21 of 26, with the right sign in 48 of 62 changes over 0.1 eV. Whether the flat cluster of six is the lower gave the observed wetting in 50 of 59 pairs, and wrongly said 'wets' in 9 and 'does not wet' in 0, while guessing that metals alone are wetted gets 50. No nitride, silica or passivated face was among these. The search can miss a form's lowest cluster, and the slab, its mesh or a sheet's cell can be too small. A search of twice the effort from another seed, on 25 random pairs whose surface mostly stays intact, ended over 0.1 eV lower for 8 of 129 structures and as much higher for 1 (by at most 1.2 eV, or 11% of that one's binding against free atoms). It found 6 forms that the first hadn't, and missed 3. With a denser mesh (and a metal one layer thicker) or a wider sheet, the binding per atom of 12 clusters of four against free atoms moved by at most 0.09 eV (2%). Heaped less flat moved by at most 0.11 eV (10% of its mean size), but for one case whose new search missed the lowest heap, by 2.0 eV."], "members": [{"member": "Ag", "note": "Its own record lists doubts.", "r²SCAN+rVV10": 0.19, "RPBE": 0.13, "PBEsol": 0.2}, {"member": "Al", "note": "The surface reacts, and a lower structure may well have been missed.", "r²SCAN+rVV10": 0.58, "RPBE": 0.66, "PBEsol": 0.61}, {"member": "Au", "r²SCAN+rVV10": 0.18, "RPBE": 0.11, "PBEsol": 0.2}, {"member": "Bi", "r²SCAN+rVV10": -0.05, "RPBE": -0.05, "PBEsol": -0.02}, {"member": "Co", "note": "The surface reacts, and a lower structure may well have been missed.", "r²SCAN+rVV10": 0.31, "RPBE": 0.36}, {"member": "Cu", "note": "Its own record lists doubts.", "r²SCAN+rVV10": 0.29, "RPBE": 0.22, "PBEsol": 0.28}, {"member": "Fe", "note": "The surface reacts, and a lower structure may well have been missed.", "r²SCAN+rVV10": 0.59, "RPBE": 0.6}, {"member": "In", "r²SCAN+rVV10": 0.11, "RPBE": 0.01, "PBEsol": 0.1}, {"member": "Ir", "note": "The surface reacts, and a lower structure may well have been missed.", "r²SCAN+rVV10": 0.58, "RPBE": 0.48, "PBEsol": 0.62}, {"member": "Mg", "note": "The surface reacts, and a lower structure may well have been missed.", "r²SCAN+rVV10": 0.33, "RPBE": 0.29, "PBEsol": 0.21}, {"member": "Mn", "note": "In RPBE its lone adatom is another, from a wider search. The surface reacts, and a lower structure may well have been missed.", "r²SCAN+rVV10": 0.55, "RPBE": 0.71, "PBEsol": 0.87}, {"member": "Mo", "note": "The surface reacts, and a lower structure may well have been missed.", "r²SCAN+rVV10": 1.24, "RPBE": 1.12, "PBEsol": 1.25}, {"member": "Nb", "note": "In RPBE its lone adatom is another, from a wider search. The surface reacts, and a lower structure may well have been missed.", "r²SCAN+rVV10": 1.1, "RPBE": 1.07, "PBEsol": 1.19}, {"member": "Ni", "note": "The surface reacts, and a lower structure may well have been missed.", "r²SCAN+rVV10": 0.42, "RPBE": 0.27}, {"member": "Pd", "note": "The surface reacts, and a lower structure may well have been missed.", "r²SCAN+rVV10": 0.28, "RPBE": 0.28, "PBEsol": 0.32}, {"member": "Pt", "note": "The surface reacts, and a lower structure may well have been missed.", "r²SCAN+rVV10": 0.45, "RPBE": 0.29, "PBEsol": 0.42}, {"member": "Re", "note": "In RPBE its lone adatom is another, from a wider search. The surface reacts, and a lower structure may well have been missed.", "r²SCAN+rVV10": 0.88, "RPBE": 0.81, "PBEsol": 0.85}, {"member": "Rh", "note": "In RPBE a structure is from another search. The surface reacts, and a lower structure may well have been missed.", "r²SCAN+rVV10": 0.4, "RPBE": 0.28, "PBEsol": 0.38}, {"member": "Ru", "note": "In RPBE its lone adatom is another, from a wider search. The surface reacts, and a lower structure may well have been missed.", "r²SCAN+rVV10": 0.33, "RPBE": 0.12, "PBEsol": 0.31}, {"member": "Sb", "note": "The surface reacts, and a lower structure may well have been missed.", "r²SCAN+rVV10": 0.42, "RPBE": 0.42, "PBEsol": 0.44}, {"member": "Sn", "note": "Its own record lists doubts.", "r²SCAN+rVV10": -0.03, "RPBE": -0.06, "PBEsol": 0.0}, {"member": "Ta", "note": "In RPBE its lone adatom is another, from a wider search. The surface reacts, and a lower structure may well have been missed.", "r²SCAN+rVV10": 1.17, "RPBE": 0.93, "PBEsol": 1.09}, {"member": "Ti", "note": "The surface reacts, and a lower structure may well have been missed.", "r²SCAN+rVV10": 0.84, "RPBE": 0.84, "PBEsol": 0.76}, {"member": "W", "note": "In RPBE its lone adatom is another, from a wider search. The surface reacts, and a lower structure may well have been missed.", "r²SCAN+rVV10": 1.24, "RPBE": 1.11, "PBEsol": 1.23}, {"member": "Zn", "r²SCAN+rVV10": 0.28, "RPBE": 0.17, "PBEsol": 0.24}], "agreement": {"margin": 0.04, "RPBE against r²SCAN+rVV10": {"on_each_member's_sign": {"agree": 23, "disagree": 0, "too_close_to_tell": 2}, "on_each_pair's_order": {"agree": 256, "disagree": 6, "too_close_to_tell": 38}, "mean_difference": -0.0604, "mean_absolute_difference_as_percent_of_the_mean_size": 16.4, "mean_absolute_difference_in_changes_between_members_as_percent_of_their_mean_size": 24.2}, "PBEsol against r²SCAN+rVV10": {"on_each_member's_sign": {"agree": 20, "disagree": 0, "too_close_to_tell": 2}, "on_each_pair's_order": {"agree": 204, "disagree": 3, "too_close_to_tell": 24}, "mean_difference": 0.00864, "mean_absolute_difference_as_percent_of_the_mean_size": 9.5, "mean_absolute_difference_in_changes_between_members_as_percent_of_their_mean_size": 17.4}}}, {"quantity": "energy per atom over the bulk metal, in eV", "methods_and_checks": ["Slab DFT in our DFT code, on the lowest flat and heaped clusters that a search with learned potentials and DFT found. Each semilocal method relaxed those, and any hybrid's or VASP's values are single points. A positive binding is a gain. One that breaks or much stretches a bond of the slab counts as reacted, and is used only where no other was found, or where most clusters react. A cluster is heaped if an atom sits on top of others, or stands over 1.2 Å above one and clearly further from the slab, so an upright one counts. Any other is called flat, and can be tilted, puckered or even three-dimensional. Either may be a saddle. This method missed our own marks against measurements. In r²SCAN+rVV10, dimers' binding on metals had a median error of 47% (0.09 eV; always guessing the measured median gives 34%), too strong in 6 of 14, with the right sign in 10 of 11 changes over 0.1 eV. Lone atoms' binding, nearly all on metals, had a median error of 26% (0.53 eV; always guessing the measured median gives 15%), too strong in 21 of 26, with the right sign in 48 of 62 changes over 0.1 eV. Whether the flat cluster of six is the lower gave the observed wetting in 50 of 59 pairs, and wrongly said 'wets' in 9 and 'does not wet' in 0, while guessing that metals alone are wetted gets 50. No nitride, silica or passivated face was among these. The search can miss a form's lowest cluster, and the slab, its mesh or a sheet's cell can be too small. A search of twice the effort from another seed, on 25 random pairs whose surface mostly stays intact, ended over 0.1 eV lower for 8 of 129 structures and as much higher for 1 (by at most 1.2 eV, or 11% of that one's binding against free atoms). It found 6 forms that the first hadn't, and missed 3. With a denser mesh (and a metal one layer thicker) or a wider sheet, the binding per atom of 12 clusters of four against free atoms moved by at most 0.09 eV (2%). Heaped less flat moved by at most 0.11 eV (10% of its mean size), but for one case whose new search missed the lowest heap, by 2.0 eV."], "members": [{"member": "Ag", "note": "Its own record lists doubts.", "r²SCAN+rVV10": 0.59, "RPBE": 0.39, "PBEsol": 0.55}, {"member": "Al", "note": "The surface reacts, and a lower structure may well have been missed.", "r²SCAN+rVV10": -0.4, "RPBE": -0.29, "PBEsol": -0.27}, {"member": "Au", "r²SCAN+rVV10": 0.3, "RPBE": 0.13, "PBEsol": 0.29}, {"member": "Co", "note": "The surface reacts, and a lower structure may well have been missed.", "r²SCAN+rVV10": 1.19, "RPBE": 1.15}, {"member": "Cu", "note": "Its own record lists doubts.", "r²SCAN+rVV10": 0.85, "RPBE": 0.67, "PBEsol": 0.79}, {"member": "Fe", "note": "The surface reacts, and a lower structure may well have been missed.", "r²SCAN+rVV10": 0.94, "RPBE": 0.89}, {"member": "Ir", "note": "The surface reacts, and a lower structure may well have been missed.", "r²SCAN+rVV10": 0.76, "RPBE": 0.56, "PBEsol": 0.7}, {"member": "Mg", "note": "The surface reacts, and a lower structure may well have been missed.", "r²SCAN+rVV10": -0.72, "RPBE": -0.36, "PBEsol": -0.45}, {"member": "Mo", "note": "The surface reacts, and a lower structure may well have been missed.", "r²SCAN+rVV10": 0.94, "RPBE": 0.79, "PBEsol": 0.91}, {"member": "Nb", "note": "In RPBE its lone adatom is another, from a wider search. The surface reacts, and a lower structure may well have been missed.", "r²SCAN+rVV10": -0.06, "RPBE": -0.16, "PBEsol": 0.04}, {"member": "Ni", "note": "The surface reacts, and a lower structure may well have been missed.", "r²SCAN+rVV10": 0.82, "RPBE": 0.7}, {"member": "Pd", "note": "The surface reacts, and a lower structure may well have been missed.", "r²SCAN+rVV10": 0.21, "RPBE": 0.01, "PBEsol": 0.18}, {"member": "Pt", "note": "The surface reacts, and a lower structure may well have been missed.", "r²SCAN+rVV10": -0.02, "RPBE": -0.15, "PBEsol": 0.0}, {"member": "Re", "note": "In RPBE its lone adatom is another, from a wider search. The surface reacts, and a lower structure may well have been missed.", "r²SCAN+rVV10": 1.75, "RPBE": 1.49, "PBEsol": 1.73}, {"member": "Rh", "note": "In RPBE a structure is from another search. The surface reacts, and a lower structure may well have been missed.", "r²SCAN+rVV10": 0.39, "RPBE": 0.27, "PBEsol": 0.42}, {"member": "Ru", "note": "In RPBE its lone adatom is another, from a wider search. The surface reacts, and a lower structure may well have been missed.", "r²SCAN+rVV10": 1.27, "RPBE": 1.13, "PBEsol": 1.28}, {"member": "Ta", "note": "In RPBE its lone adatom is another, from a wider search. The surface reacts, and a lower structure may well have been missed.", "r²SCAN+rVV10": 0.08, "RPBE": -0.04, "PBEsol": 0.18}, {"member": "Ti", "note": "The surface reacts, and a lower structure may well have been missed.", "r²SCAN+rVV10": -1.12, "RPBE": -1.13, "PBEsol": -0.97}, {"member": "W", "note": "In RPBE its lone adatom is another, from a wider search. The surface reacts, and a lower structure may well have been missed.", "r²SCAN+rVV10": 1.3, "RPBE": 0.92, "PBEsol": 1.24}, {"member": "Zn", "r²SCAN+rVV10": 0.32, "RPBE": 0.22, "PBEsol": 0.3}], "agreement": {"margin": 0.04, "RPBE against r²SCAN+rVV10": {"on_each_member's_sign": {"agree": 17, "disagree": 0, "too_close_to_tell": 3}, "on_each_pair's_order": {"agree": 182, "disagree": 1, "too_close_to_tell": 7}, "mean_difference": -0.11, "mean_absolute_difference_as_percent_of_the_mean_size": 22.4, "mean_absolute_difference_in_changes_between_members_as_percent_of_their_mean_size": 18.1}, "PBEsol against r²SCAN+rVV10": {"on_each_member's_sign": {"agree": 15, "disagree": 0, "too_close_to_tell": 2}, "on_each_pair's_order": {"agree": 132, "disagree": 0, "too_close_to_tell": 4}, "mean_difference": 0.0282, "mean_absolute_difference_as_percent_of_the_mean_size": 10.3, "mean_absolute_difference_in_changes_between_members_as_percent_of_their_mean_size": 11.6}}}]}